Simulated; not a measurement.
{"reaction": "Ti(N(CH3)2)4 + H → Ti(CH3NCH2)(N(CH3)2)3 + H2", "what": "Abstraction in the gas: H takes H from C.", "about": "One reaction of two uncharged molecules in the gas. The first is a precursor for atomic layer or chemical vapour deposition, a fragment of one or the product of its earlier exchanges, and the other a co-reactant, etchant, by-product or radical that it may meet. Such reactions run where doses overlap, and are only analogues of those on a surface. The reaction was listed by rule, so the same pair may react faster in another way, and its molecules may never have been made. Each is taken as a monomer, though some, such as BH3 and many of Al's, dimerise. Formulas show which atoms are joined, and no multiple bonds.", "method": {"program": "PySCF 2.15.1, in Gaussian basis sets with density fitting. Elements beyond Kr have scalar-relativistic core potentials, and lighter ones no relativity.", "search": "The learned potential OrbMol-v2 searched each molecule's shapes, conformers and spins. It sought the path from random guesses with the bonds half made, and by drawing the free molecules together, and followed each saddle down on both sides. Isomers of one complex are taken to interconvert freely.", "structures": "The lowest few forms of each molecule and the lowest path's saddles were relaxed in ωB97X-D3(BJ), in def2-TZVP with def2-SVP on C and H. So were that path's intermediates, and the reactants' complex and the deepest one where the potential binds them by over 34 kJ/mol, in one whole spin. That functional also gave the harmonic vibrations (by finite differences), the dipoles, the Mayer bond orders and the Hirshfeld charges, whose free atoms are spherical, spin-restricted Hartree–Fock ones.", "energies": "Single points on those structures in def2-TZVPD, with no counterpoise correction. ωB97M-V is the main method, and each molecule has the spin that is lowest in it. Open shells are unrestricted, and so is a singlet saddle, pair's complex or molecule with a partly filled d shell, where ωB97X-D3(BJ) finds that lower. Those states were tested for stability only in that functional, from which the others start. The d⁰ molecules of Cr, Ru and Os were tested too, unless a doubt says otherwise, but are taken as open shells only where all four functionals prefer that by 8 kJ/mol or more, since exact exchange favours it. Other singlet molecules are restricted and untested. r²SCAN has no exact exchange, and usually puts barriers too low. Spin–orbit coupling is left out, but for the levels of free O, OH and halogen atoms, which are from separate first-order PBE0 runs in our DFT code.", "thermal_terms": "Ideal gases at 1 bar, of rigid rotors with unscaled harmonic vibrations, each in one conformer. The entropy of modes under about 100 cm⁻¹ is damped by Grimme's formula. All the methods share these terms.", "rates": "Transition-state theory from the free reactants over each saddle, with Eckart's tunnelling. That is in series with their meeting, as hard spheres 5 Å across, and with the products' parting, by detailed balance with such a meeting (or for a single product, with its falling apart at kT/h). They're forward rates, in the limit of high pressure, with any complex in a steady state. An error of 10 kJ/mol changes one eightfold at 300 °C. The shared entropies' error can be tenfold too, and isn't in the spread."}, "known_errors": ["Against measurements on small molecules, ωB97M-V missed three of our five marks. Its reaction enthalpies are off by 7 kJ/mol on average (8%) in 27 cases with no transition metal, which passed, and by 20 (24%) in 14 with one, which missed. Its 16 rates of abstraction are off threefold on average, which passed. Its 12 other rates are off twentyfold, and their changes between like cases by 106%, which missed. The worst are its only two of transition metals: Ti(NMe2)4 with NH3 is ten million times too slow, for no known reason, and Fe(CO)4 with H2, which changes spin, 20,000 times too fast. Its 20 activation energies are off by 7 kJ/mol (42%), which missed. In that order CCSD(T), which lacks that Ti case, is off by 6%, 16%, elevenfold, eightfold and 21%. Four more cases have no calculated rate. Nearly all the rates are of silanes and germanes, and none is of Mo, W, Ru, Rh or Ir, nor of an exchange between centres, a silylation, an addition to an oxo or a transfer of O.", "In 47 random cases with a rate, most of them small, a separate search from other random starts gave one over ten times higher in 1 (2%), by 300,000 times, and over ten times lower in 2.", "DFT refines only the potential's lowest saddle for a stage, unless that fails. "], "molecules": {"Ti(N(CH3)2)4": {"spin": "singlet", "reacting_bonds": ["C–H 1.11 Å, order 0.94"], "dipole_D": 0.0, "symmetry_number": 2}, "H": {"spin": "doublet", "dipole_D": 0.0, "symmetry_number": 1}, "Ti(CH3NCH2)(N(CH3)2)3": {"spin": "doublet", "dipole_D": 4.14, "symmetry_number": 1}, "H2": {"spin": "singlet", "reacting_bonds": ["H–H 0.76 Å, order 1.00"], "dipole_D": 0.0, "symmetry_number": 2}}, "reaction_enthalpy_at_298_K_kJ_mol": {"ωB97M-V": -68.9, "PW6B95-D3(BJ)": -73.9, "PBE0-D3(BJ)": -55.7, "r²SCAN-D4": -69.7, "range": "18.2 kJ/mol, 27% of their mean size", "signs": "agree"}, "of_which_zero_point_kJ_mol": -8.0, "reaction_entropy_at_298_K_J_mol_K": 32.9, "ωB97M-V_reaction_free_energy_at_1_bar_kJ_mol": {"100 °C": -81.1, "200 °C": -84.2, "300 °C": -87.4, "400 °C": -90.6}, "paths": [{"whole_spin": "doublet", "tries": 224, "path": "The lowest found. A lower one may exist.", "stages": [{"saddle_between": "the reactants' complex and the products' complex, by descents on the potential, whose saddle is like this one", "imaginary_mode_cm-1": "1071i", "enthalpy_over_the_free_reactants_at_298_K_kJ_mol": {"ωB97M-V": 10.0, "PW6B95-D3(BJ)": -1.6, "PBE0-D3(BJ)": -5.3, "r²SCAN-D4": -22.8, "range": "32.8 kJ/mol, 330% of their mean size", "signs": "differ"}, "of_which_zero_point_kJ_mol": -5.5, "entropy_at_298_K_J_mol_K": -86.5, "parting": ["C–H 1.25 Å, order 0.64"], "forming": ["H–H 1.09 Å, order 0.31"], "charge_on_the_first_reactants_atoms_e": 0.07, "spin_on_them": 0.47, "structure_Å": "Ti 0.00 0.00 0.00; C 2.71 -0.94 0.17; H 3.20 -1.61 -0.56; H 2.78 0.09 -0.22; H 3.29 -0.98 1.11; N 1.32 -1.30 0.39; C 1.15 -2.63 0.92; H 0.09 -2.85 1.07; H 1.57 -3.40 0.24; H 1.66 -2.74 1.90; C -1.40 0.77 -2.39; H -2.13 0.06 -2.84; H -1.14 1.52 -3.17; H -1.91 1.30 -1.57; N -0.22 0.08 -1.91; C 0.46 -0.66 -2.89; H -0.23 -1.65 -3.22; H 1.40 -1.10 -2.52; H 0.61 -0.13 -3.85; C 1.04 1.74 2.02; H 1.01 0.74 2.48; H 0.46 2.43 2.66; H 2.10 2.08 2.05; N 0.53 1.69 0.67; C 0.58 2.96 -0.02; H -0.03 3.73 0.50; H 0.19 2.86 -1.05; H 1.61 3.35 -0.09; C -2.34 -1.62 0.16; H -1.77 -2.01 -0.70; H -2.50 -2.46 0.87; H -3.34 -1.31 -0.22; N -1.64 -0.52 0.78; C -2.35 0.07 1.90; H -3.34 0.46 1.59; H -1.77 0.90 2.33; H -2.53 -0.68 2.70; H -0.90 -2.49 -3.43"}], "lowest_complexes_found": [{"what": "the reactants' complex", "enthalpy_over_the_free_reactants_at_298_K_kJ_mol": {"ωB97M-V": -24.3, "PW6B95-D3(BJ)": -31.5, "PBE0-D3(BJ)": -25.9, "r²SCAN-D4": -39.4, "range": "15.1 kJ/mol, 50% of their mean size", "signs": "agree"}, "entropy_at_298_K_J_mol_K": -113.2, "parting": ["C–H 1.10 Å, order 0.94"], "forming": ["H–H 2.34 Å, order 0.00"], "other_bonds_between_the_two": ["Ti–H 1.81 Å, order 0.58", "N–H 1.74 Å, order 0.23"], "charge_on_the_first_reactants_atoms_e": 0.05, "spin_on_them": 0.8}]}], "rates": {"°C": [100, 200, 300, 400], "log10_rate_constant_cm3_per_molecule_and_s": {"ωB97M-V": [-12.0, -11.7, -11.4, -11.2], "PW6B95-D3(BJ)": [-10.6, -10.5, -10.4, -10.4], "PBE0-D3(BJ)": [-10.2, -10.2, -10.1, -10.1], "r²SCAN-D4": [-8.7, -8.8, -8.9, -8.9], "range": [3.3, 2.9, 2.5, 2.3]}, "ωB97M-V_log10_chance_per_collision": [-3.4, -3.1, -2.8, -2.7], "ωB97M-V_limited_at_300_°C_by": "a saddle", "ωB97M-V_tunnelling_factor_at_the_highest_saddle": [2.0, 1.5, 1.3, 1.2]}, "run_times": ["search over shapes, conformers and spins, with the learned potential OrbMol-v2, 2 runs (36 to 37 atoms): 112 to 239 s each on 16 vCPUs (AMD EPYC, Intel Xeon).", "ωB97X-D3(BJ) relaxations and vibrations, and single points in four functionals, in PySCF, 2 runs (36 to 37 atoms): 5,897 to 8,478 s each on 16 vCPUs (AMD EPYC, Intel Xeon).", "ωB97X-D3(BJ) relaxations and vibrations, and single points in four functionals, in PySCF, 2 runs (1 to 2 atoms): 3 to 8 s each on 4 vCPUs (AMD EPYC).", "search over shapes, conformers and spins, with the learned potential OrbMol-v2 (2 atoms): 12 s on 4 vCPUs (Intel Xeon).", "search for a reaction's path, with the learned potential OrbMol-v2, 2 runs (38 atoms): 1,608 to 1,718 s each on 16 vCPUs (AMD EPYC).", "ωB97X-D3(BJ) saddle search and vibrations, and single points in four functionals, in PySCF (38 atoms): 11,142 s on 16 vCPUs (AMD EPYC).", "ωB97X-D3(BJ) relaxation of a complex, its vibrations, and single points in four functionals, in PySCF (38 atoms): 15,614 s on 16 vCPUs (Intel Xeon)."]}